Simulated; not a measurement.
{"formula": "Sc6Ag5Al", "space_group": "Cmmm", "property": "orbital make-up of the electronic states", "method": {"name": "r²SCAN, with Löwdin's projections of the states", "program": "our DFT code", "known_error": "In our tests on 61 crystals, our DFT code and VASP agreed within 0.05 eV on a centre and 1 point on a share nine times in ten, but another choice of orbitals often changes a share by 10 to 60% of itself, and typically moves a centre by 0.1 eV, or by 0.3 for an early metal's d and 0.7 for a metal's p."}, "notes": ["Our DFT code projects the states on free atoms' orbitals, made orthogonal by Löwdin's method, and our own script averages over energy, so counts and shares are approximate.", "A shell's centre is the mean energy of the middle 80% of its filled states, over all its element's atoms, and its marks are the means around their 10% and 90% points. Its count includes its share of the bonds, so a formally empty shell has one too.", "Energies are from the Fermi level, and states are counted down to −12 eV, or −17 for Sc 3d and Al 3p. A shell may have gaps between its marks, so its centre is a mean and needn't be a level. Weight in a distant band can pull a mark far out, and the centre too.", "Densities of states are of both spins, and are converged to about 5%, except beside narrow peaks and in dips. Those at the Fermi level are averaged over about 0.1 eV, so beside a steep edge they take in its tail.", "The rest of the states lies in shells that aren't named, such as most elements' outer s, or in no orbital, as between the atoms. Most metals' empty p shells aren't projected on, so their neighbours' counts and shares take in part of that weight.", "The d shell of Sc is wide enough to take in part of the neighbours' states, so its weight in the filled states and at the Fermi level can be too high."], "structure": {"cell": {"a": 4.818, "b": 14.49, "c": 6.843}, "sites": [["Sc", "4k", 0, 0, 0.2466], ["Sc", "8n", 0, 0.3325, 0.2514], ["Ag", "2b", 0.5, 0, 0], ["Ag", "4i", 0, 0.1684, 0], ["Ag", "4j", 0, 0.1586, 0.5], ["Al", "2c", 0.5, 0, 0.5]], "relaxed_in": "r²SCAN", "starting_structure": "a guess, made by putting other elements into a known structure and scaling its cell"}, "values": {"filled_shells": {"Sc 3d": {"electrons_per_atom": 1.8, "centre_eV": -1.75, "lower_mark_eV": -5.3, "upper_mark_eV": -0.2}, "Ag 4d": {"electrons_per_atom": 9.7, "centre_eV": -5.36, "lower_mark_eV": -5.8, "upper_mark_eV": -4.7}, "Al 3p": {"electrons_per_atom": 2.9, "centre_eV": -2.17, "lower_mark_eV": -5.1, "upper_mark_eV": -0.5}}, "states_at_the_fermi_level_per_eV_per_atom": 0.69, "mean_states_per_eV_per_atom_in_ranges_from_the_fermi_level": {"−1.5 to 0 eV": 0.61, "−0.3 to 0 eV": 0.63, "0 to 0.3 eV": 0.73, "0 to 1.5 eV": 1.1}, "shares_at_the_fermi_level_percent": {"Sc 3d": 68, "Al 3p": 5, "Ag 4d": 4, "the rest": 23}, "states_at_the_fermi_level_per_eV_per_atom_of_its_element": {"Sc 3d": 0.93, "Ag 4d": 0.07, "Al 3p": 0.43}}, "ground_state": {"method": "r²SCAN", "program": "our DFT code", "energy_above_hull_meV_per_atom": 0, "magnetic_order": "none"}, "notes_on_the_results": {"notes": ["Within 1.5 eV of the Fermi level the density of states, per eV and atom and averaged over about 0.1 eV, is highest (1.79) at +0.55 eV. It stays above half of that from +0.23 to +0.68 eV. Within 1.5 eV of the Fermi level it is lowest (0.38) at +0.80 eV."]}, "run_times": {"this_property": ["Our DFT code, r²SCAN single point with density of states (12 atoms, 320 k-points, 1,960-point k-mesh for the density of states): 45 s on 16 vCPUs (AMD EPYC)."]}}